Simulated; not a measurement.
{"series": "Thermal ALD from Ti(CH3CH(CH3)O)4 and AlH(CH3)2", "what_changes": "the film or its face", "about": "These values are gathered from the members' own records, and the series may have further members that aren't given here. A pair of members is compared in the methods that have both. The methods disagree on it if two put it in opposite orders, each by more than any stated margin, and it's otherwise too close to tell if one is within that margin. Signs are counted likewise. A percentage is null where the mean size is within the margin. Agreement between methods doesn't show that they're right.", "quantities": [{"quantity": "the lowest temperature at which one dose of the precursor by itself leaves a C atom a nm² in broken ligands, in K", "methods_and_checks": ["Our own mean-field simulations of thermal ALD on one face of the film, every 25 °C from 50 to 650 °C, with rate constants from plane-wave DFT: rev-vdW-DF2's structures and vibrations, and each functional's single points. Doses are 10 Pa of the precursor for 2 s and 100 Pa of each co-reactant for 10 s. optB88-vdW is close kin to rev-vdW-DF2, and RPBE has no dispersion, which can give a molecule a false barrier to landing. The model has only the film's own surface and buries free carbon only where a quantity says so, so it can miss the decomposition that ends a real window. It assumes that by-products never return, so that an uphill cycle can run, that a dose of Si or B limits itself, and that just one layer of a compound film can react in a cycle, and mixes freely. It also assumes that H and a co-reactant's own species don't crowd the precursor's, though in DFT's layers they do. Many windows rest on that, so a note gives rev-vdW-DF2's value with shared crowding where it differs. Each cycle has its own list of steps, whose choice can change a carbon-bearing precursor's growth hundreds of times, and decide whether there is any. A full layer can jam, since a step's products need their whole size in it, which can give a false lack of growth. Growth can be very sensitive to those sizes: making one residue 7% smaller cut one cycle's a hundredfold, and giving fragments that differ only in H their own sizes, in place of one, moved some onsets by over 200 K, in several functionals alike. Growth counts as the film's where it's near its composition, the precursor doesn't go on depositing with its residues, and no one foreign solid stays favoured, with over one atom a nm² of its foreign elements on the face, through all the doses (in unlimited growth, the precursor's) of the last cycle, or of most of the last ones where they swing. One usually is after some dose, so a real film may be impure. Growth doesn't count as self-limited where a longer dose of the precursor, or of a co-reactant with Al or Zn, was found to raise the deposit steeply, to several layers. All four functionals put every checked deposition from a halide, a carbonyl or RuO4 too far uphill, by about half of its enthalpy's mean size, so a lack of growth, or etching, may be false even where they agree. This model missed our pass mark against published processes (70% of each outcome right, and temperatures within 50 K, better than guessing their median and 75% in order). So did an earlier version, whose cases guided its changes. It ran at its own doses, on flat faces, and is fitted to no case, but wasn't built blind to any. Growth counted, self-limited or not, at any temperature that the paper tried, unless one foreign solid stayed favoured. The figures are rev-vdW-DF2's. Its new cases are too few for a pass. Of 6 processes that grew the metal, it grew it in 3, but all of those are just old cases with one more dose. In 6 that grew an oxide or a nitride, it grew no metal, but nothing else either. For 7 precursors, its temperatures of decomposition were a mean 219 K from the published ones (42% of the absolute temperature; +162 K with its sign), or 120 K (23%; +40 K) if their carbon can become graphite, against 85 K for guessing their median. Many of the published ones are only upper bounds, and one is disputed. On the old cases, which are no test of the changes, it grew the metal in 19 of the 24 that did (RPBE in 4, and rev-vdW-DF2 in 2 if every adsorbate crowds every other), and wrongly in 3 of the 11 that didn't. It was off by 78 K (16%; +58 K) in 18 lowest reported temperatures of growth, against 47 K for guessing, and by 267 K (50%; +255 K) in 8 of decomposition, or 126 K (24%; +37 K) with graphite, against 86 K. Temperatures outside 50 to 650 °C count as those ends, and without graphite 9 of the 15 precursors didn't decompose below 650 °C. Most of the processes that grew the metal burn the ligands of Ru, Rh or Ir, and none confirms the model's growth from a chloride, or of a silicide or an aluminide. The model also missed our pass mark on published processes for Co, Cu, Ni, Pt, W and four nitrides, with no silicide or aluminide among them. They were listed beforehand, but the model was then changed after runs on closely related cycles, and a few weren't calculated. In rev-vdW-DF2 it grew the metal in 13 of 15 that did (7 if every adsorbate crowds every other, and 4 in RPBE), though two of those were only a Cu precursor's own decomposition. The count stayed at 13 until more of nitrogen's steps were added, which made it 14, but that came after these results had been seen, so the gain is no test. It grew the metal in just 2 of 12 more that had been set aside as poorer tests. It grew a conducting nitride in 2 of 10 that did, and only from 450 °C. Of 28 that gave an oxide, another nitride or nothing, it wrongly grew the conductor in 11 (4 with that crowding), and nothing in 14. With O₂ or O₃ as the only co-reactant, all 12 processes of Co, Cu, Ni and W really gave oxides, but it gave the metal in 7. It was off by a mean 122 K (23% of the absolute temperature; +89 K with its sign) in 11 lowest reported temperatures of growth, most of all on the nitrides, against 79 K for guessing their median. In 11 temperatures of decomposition, many only bounds and none on Cu or Ni, it was off by 264 K (51%; +264 K), or 135 K (26%; +84 K) with graphite, against 66 K. Those figures count as 650 °C the 2 that didn't grow below that, and the 7 that didn't decompose (1 with graphite)."], "members": [{"member": "Al₃Ti(110)", "note": "None up to 923 K in RPBE. Perhaps lower in rev-vdW-DF2 and optB88-vdW. The precursor's carbon has no sink in the model's main runs, so any that stays shuts the face, and limits the growth by assumption. A lack of deposition by the precursor alone, or a window's upper end, is therefore no sign that it's stable. In the other limit, if its carbon can also become graphite with no barrier, which may be too easy, the precursor alone still stops up to 650 °C in rev-vdW-DF2. Other residues, or fragments that don't reach bare C, can still shut the face, so that is no sign of stability either. Near or below the simulated amounts of O*, DFT's layers rebuild the face or react, so their saturation is unsure, and a real face may go on reacting.", "rev-vdW-DF2": 323.0, "r²SCAN+rVV10": 348.0, "optB88-vdW": 323.0}, {"member": "γ-TiAl(110)", "note": "None up to 923 K in RPBE. With shared crowding, 348 K. The precursor's carbon has no sink in the model's main runs, so any that stays shuts the face, and limits the growth by assumption. A lack of deposition by the precursor alone, or a window's upper end, is therefore no sign that it's stable. In the other limit, if its carbon can also become graphite with no barrier, which may be too easy, the precursor alone still stops up to 650 °C in rev-vdW-DF2. Other residues, or fragments that don't reach bare C, can still shut the face, so that is no sign of stability either. Near or below the simulated amounts of C* and O*, DFT's layers rebuild the face or react, so their saturation is unsure, and a real face may go on reacting.", "rev-vdW-DF2": 498.0, "r²SCAN+rVV10": 573.0, "optB88-vdW": 523.0}], "agreement": {"margin": 25.0, "all methods": {"on_each_member's_sign": {"agree": 2, "disagree": 0}, "on_each_pair's_order": {"agree": 1, "disagree": 0}}, "r²SCAN+rVV10 against rev-vdW-DF2": {"on_each_member's_sign": {"agree": 2, "disagree": 0}, "on_each_pair's_order": {"agree": 1, "disagree": 0}, "mean_difference": 50.0, "mean_absolute_difference_as_percent_of_the_mean_size": 12.2, "mean_absolute_difference_in_changes_between_members_as_percent_of_their_mean_size": 28.6}, "optB88-vdW against rev-vdW-DF2": {"on_each_member's_sign": {"agree": 2, "disagree": 0}, "on_each_pair's_order": {"agree": 1, "disagree": 0}, "mean_difference": 12.5, "mean_absolute_difference_as_percent_of_the_mean_size": 3.0, "mean_absolute_difference_in_changes_between_members_as_percent_of_their_mean_size": 14.3}}}, {"quantity": "the width of the film's window of self-limited growth up to 400 °C, in K (25 for each temperature in it)", "methods_and_checks": ["Our own mean-field simulations of thermal ALD on one face of the film, every 25 °C from 50 to 650 °C, with rate constants from plane-wave DFT: rev-vdW-DF2's structures and vibrations, and each functional's single points. Doses are 10 Pa of the precursor for 2 s and 100 Pa of each co-reactant for 10 s. optB88-vdW is close kin to rev-vdW-DF2, and RPBE has no dispersion, which can give a molecule a false barrier to landing. The model has only the film's own surface and buries free carbon only where a quantity says so, so it can miss the decomposition that ends a real window. It assumes that by-products never return, so that an uphill cycle can run, that a dose of Si or B limits itself, and that just one layer of a compound film can react in a cycle, and mixes freely. It also assumes that H and a co-reactant's own species don't crowd the precursor's, though in DFT's layers they do. Many windows rest on that, so a note gives rev-vdW-DF2's value with shared crowding where it differs. Each cycle has its own list of steps, whose choice can change a carbon-bearing precursor's growth hundreds of times, and decide whether there is any. A full layer can jam, since a step's products need their whole size in it, which can give a false lack of growth. Growth can be very sensitive to those sizes: making one residue 7% smaller cut one cycle's a hundredfold, and giving fragments that differ only in H their own sizes, in place of one, moved some onsets by over 200 K, in several functionals alike. Growth counts as the film's where it's near its composition, the precursor doesn't go on depositing with its residues, and no one foreign solid stays favoured, with over one atom a nm² of its foreign elements on the face, through all the doses (in unlimited growth, the precursor's) of the last cycle, or of most of the last ones where they swing. One usually is after some dose, so a real film may be impure. Growth doesn't count as self-limited where a longer dose of the precursor, or of a co-reactant with Al or Zn, was found to raise the deposit steeply, to several layers. All four functionals put every checked deposition from a halide, a carbonyl or RuO4 too far uphill, by about half of its enthalpy's mean size, so a lack of growth, or etching, may be false even where they agree. This model missed our pass mark against published processes (70% of each outcome right, and temperatures within 50 K, better than guessing their median and 75% in order). So did an earlier version, whose cases guided its changes. It ran at its own doses, on flat faces, and is fitted to no case, but wasn't built blind to any. Growth counted, self-limited or not, at any temperature that the paper tried, unless one foreign solid stayed favoured. The figures are rev-vdW-DF2's. Its new cases are too few for a pass. Of 6 processes that grew the metal, it grew it in 3, but all of those are just old cases with one more dose. In 6 that grew an oxide or a nitride, it grew no metal, but nothing else either. For 7 precursors, its temperatures of decomposition were a mean 219 K from the published ones (42% of the absolute temperature; +162 K with its sign), or 120 K (23%; +40 K) if their carbon can become graphite, against 85 K for guessing their median. Many of the published ones are only upper bounds, and one is disputed. On the old cases, which are no test of the changes, it grew the metal in 19 of the 24 that did (RPBE in 4, and rev-vdW-DF2 in 2 if every adsorbate crowds every other), and wrongly in 3 of the 11 that didn't. It was off by 78 K (16%; +58 K) in 18 lowest reported temperatures of growth, against 47 K for guessing, and by 267 K (50%; +255 K) in 8 of decomposition, or 126 K (24%; +37 K) with graphite, against 86 K. Temperatures outside 50 to 650 °C count as those ends, and without graphite 9 of the 15 precursors didn't decompose below 650 °C. Most of the processes that grew the metal burn the ligands of Ru, Rh or Ir, and none confirms the model's growth from a chloride, or of a silicide or an aluminide. The model also missed our pass mark on published processes for Co, Cu, Ni, Pt, W and four nitrides, with no silicide or aluminide among them. They were listed beforehand, but the model was then changed after runs on closely related cycles, and a few weren't calculated. In rev-vdW-DF2 it grew the metal in 13 of 15 that did (7 if every adsorbate crowds every other, and 4 in RPBE), though two of those were only a Cu precursor's own decomposition. The count stayed at 13 until more of nitrogen's steps were added, which made it 14, but that came after these results had been seen, so the gain is no test. It grew the metal in just 2 of 12 more that had been set aside as poorer tests. It grew a conducting nitride in 2 of 10 that did, and only from 450 °C. Of 28 that gave an oxide, another nitride or nothing, it wrongly grew the conductor in 11 (4 with that crowding), and nothing in 14. With O₂ or O₃ as the only co-reactant, all 12 processes of Co, Cu, Ni and W really gave oxides, but it gave the metal in 7. It was off by a mean 122 K (23% of the absolute temperature; +89 K with its sign) in 11 lowest reported temperatures of growth, most of all on the nitrides, against 79 K for guessing their median. In 11 temperatures of decomposition, many only bounds and none on Cu or Ni, it was off by 264 K (51%; +264 K), or 135 K (26%; +84 K) with graphite, against 66 K. Those figures count as 650 °C the 2 that didn't grow below that, and the 7 that didn't decompose (1 with graphite)."], "members": [{"member": "Al₃Ti(110)", "note": "The precursor's carbon has no sink in the model's main runs, so any that stays shuts the face, and limits the growth by assumption. A lack of deposition by the precursor alone, or a window's upper end, is therefore no sign that it's stable. In the other limit, if its carbon can also become graphite with no barrier, which may be too easy, the precursor alone still stops up to 650 °C in rev-vdW-DF2. Other residues, or fragments that don't reach bare C, can still shut the face, so that is no sign of stability either. Near or below the simulated amounts of O*, DFT's layers rebuild the face or react, so their saturation is unsure, and a real face may go on reacting.", "rev-vdW-DF2": 0.0, "r²SCAN+rVV10": 0.0, "optB88-vdW": 0.0, "RPBE": 0.0}, {"member": "γ-TiAl(110)", "note": "The precursor's carbon has no sink in the model's main runs, so any that stays shuts the face, and limits the growth by assumption. A lack of deposition by the precursor alone, or a window's upper end, is therefore no sign that it's stable. In the other limit, if its carbon can also become graphite with no barrier, which may be too easy, the precursor alone still stops up to 650 °C in rev-vdW-DF2. Other residues, or fragments that don't reach bare C, can still shut the face, so that is no sign of stability either. Near or below the simulated amounts of C* and O*, DFT's layers rebuild the face or react, so their saturation is unsure, and a real face may go on reacting.", "rev-vdW-DF2": 0.0, "r²SCAN+rVV10": 0.0, "optB88-vdW": 0.0, "RPBE": 0.0}], "agreement": {"margin": 25.0, "all methods but RPBE": {"on_each_member's_sign": {"agree": 0, "disagree": 0, "too_close_to_tell": 2}, "on_each_pair's_order": {"agree": 0, "disagree": 0, "too_close_to_tell": 1}}, "all methods": {"on_each_member's_sign": {"agree": 0, "disagree": 0, "too_close_to_tell": 2}, "on_each_pair's_order": {"agree": 0, "disagree": 0, "too_close_to_tell": 1}}, "r²SCAN+rVV10 against rev-vdW-DF2": {"on_each_member's_sign": {"agree": 0, "disagree": 0, "too_close_to_tell": 2}, "on_each_pair's_order": {"agree": 0, "disagree": 0, "too_close_to_tell": 1}, "mean_difference": 0.0, "mean_absolute_difference_as_percent_of_the_mean_size": null, "mean_absolute_difference_in_changes_between_members_as_percent_of_their_mean_size": null}, "optB88-vdW against rev-vdW-DF2": {"on_each_member's_sign": {"agree": 0, "disagree": 0, "too_close_to_tell": 2}, "on_each_pair's_order": {"agree": 0, "disagree": 0, "too_close_to_tell": 1}, "mean_difference": 0.0, "mean_absolute_difference_as_percent_of_the_mean_size": null, "mean_absolute_difference_in_changes_between_members_as_percent_of_their_mean_size": null}, "RPBE against rev-vdW-DF2": {"on_each_member's_sign": {"agree": 0, "disagree": 0, "too_close_to_tell": 2}, "on_each_pair's_order": {"agree": 0, "disagree": 0, "too_close_to_tell": 1}, "mean_difference": 0.0, "mean_absolute_difference_as_percent_of_the_mean_size": null, "mean_absolute_difference_in_changes_between_members_as_percent_of_their_mean_size": null}}}]}